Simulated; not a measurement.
{"formula": "K3PoF", "space_group": "Pm-3m", "property": "band gap", "method": {"name": "HSE06, without phonons or spin–orbit coupling, but for the values that name the coupling", "program": "dft", "known_error": "We have no test against measurement on compounds of Po or At, and in our tests on 56 of Tl, Pb or Bi, HSE06 without spin–orbit coupling missed the measured gap by 0.5 eV on average, and was usually too wide."}, "notes": ["The change that spin–orbit coupling makes to the gap is from HSE06 made self-consistent with it.", "In our tests on 16 gaps under 4 eV, HSE06 with the coupling was 0.2 eV narrower than measured on average, and it can be 1 eV narrower in an ionic crystal.", "The remaining notes are on the crystal's structure and ground state.", "Nearly all the compounds of Po from which the hull is built are copies of like elements' compounds, so a missing competing phase is likelier than usual."], "values": {"band_gap_eV": 2.74, "gap_type": "direct", "valence_top_at": "Γ", "conduction_bottom_at": "Γ", "least_direct_gap_eV": 2.74, "band_gap_with_spin_orbit_eV": 2.07, "least_direct_gap_with_spin_orbit_eV": 2.07}, "structure": {"cell": {"a": 5.281}, "sites": [["K", "3c", 0, 0.5, 0.5], ["Po", "1a", 0, 0, 0], ["F", "1b", 0.5, 0.5, 0.5]], "relaxed_in": "r²SCAN+rVV10", "starting_structure": "a guess, made by putting other elements into another crystal's structure, with its cell estimated from like compounds, by learned potentials and a fit to DFT's volumes"}, "ground_state": {"method": "r²SCAN+rVV10", "program": "dft", "energy_above_hull_meV_per_atom": 0, "band_gap_eV": 2.5, "band_gap_with_spin_orbit_eV": 1.89, "magnetic_order": "none"}, "run_times": {"this_property": ["HSE06 single point with band energies (5 atoms, 54 k-points, bands at 2 k-points): 10 s on 16 vCPUs (AMD EPYC).", "HSE06 single point (5 atoms, 32 k-points): 6 s on 16 vCPUs (AMD EPYC).", "HSE06+SOC single point (5 atoms, 32 k-points): 28 s on 16 vCPUs (AMD EPYC).", "Together these used 12 vCPU-minutes."]}}